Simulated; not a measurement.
{"formula": "Cs4Pa3Ge4O17", "space_group": "C2/m", "property": "magnetic ground state among collinear orders", "method": {"name": "r²SCAN", "program": "dft", "known_error": "On compounds of Ce, Yb and the actinides in our tests, it told rightly whether a magnet has a net moment or is an antiferromagnet in 29 of 41, and gave moments to 30 of 43 that have no magnetic order. Its competing phases and elements may have used any of our builds. Put on one zero, their energies agreed within 0.13 meV per atom in nine of ten, but about one magnetic run in fifty ended in another state."}, "notes": ["The moments are spins alone, and a site's is that within a sphere whose radius is about 0.4 of its atom's shortest bond.", "A label such as Pa1 counts that element's sites, in the structure's order.", "The values with spin–orbit coupling rest on a further run, with no atom moved and the spins started along c. All the others leave it out.", "The polarisation is averaged over about 0.1 eV.", "Few compounds of Pa have been made, so a missing competing phase is likelier than usual.", "Without a U, r²SCAN can turn an insulating oxide or halide with moments into a metal.", "r²SCAN can give a metal moments that are too large, or that the real one lacks, and can choose the wrong order."], "caution": "Some of these results are doubtful; see the notes after them.", "values": {"magnetic_order": "ferromagnetic", "kind_of_order_is_decided_in_this_method": false, "net_moment_μB_per_formula_unit": 1.0, "magnetisation_T": 0.022, "site_moments_μB": {"Pa1": 0.26, "Pa2": 0.26}, "spin_polarisation_at_fermi_level_percent": 100, "whole_band_gap_of_the_insulating_spin_eV": 4.32, "with_spin_orbit": {"sizes_of_spin_moments_μB": {"Pa": 0.21}, "net_spin_moment_μB_per_formula_unit": 0.82}, "without_it_on_the_same_k_points": {"sizes_of_spin_moments_μB": {"Pa": 0.26}, "net_spin_moment_μB_per_formula_unit": 1.0}, "list_of_orders": [{"order": "parallel spins", "energy_meV_per_magnetic_atom": 0}, {"order": "spins opposed in none of the Pa1–Pa2 pairs at 4.03 Å, none of the Pa2–Pa2 pairs at 4.27 Å and half of the Pa1–Pa2 pairs at 6.85 Å", "energy_meV_per_magnetic_atom": 0.1}, {"order": "spins opposed in none of the Pa1–Pa2 pairs at 4.03 Å, none of the Pa2–Pa2 pairs at 4.27 Å and all of the Pa1–Pa2 pairs at 6.85 Å", "energy_meV_per_magnetic_atom": 0.1}, {"order": "spins opposed in all of the Pa1–Pa2 pairs at 4.03 Å, all of the Pa2–Pa2 pairs at 4.27 Å and none of the Pa1–Pa2 pairs at 6.85 Å", "energy_meV_per_magnetic_atom": 12.3}]}, "structure": {"cell": {"a": 11.921, "b": 7.855, "c": 12.126, "beta": 107.34}, "sites": [["Cs", "4i", 0.3176, 0, 0.4833], ["Cs", "4i", 0.3471, 0, 0.0695], ["Pa", "2a", 0, 0, 0], ["Pa", "4i", 0.0469, 0, 0.6841], ["Ge", "8j", 0.1622, 0.2917, 0.234], ["O", "2c", 0, 0, 0.5], ["O", "4i", 0.0863, 0, 0.8689], ["O", "4i", 0.3978, 0, 0.7907], ["O", "8j", 0.0934, 0.195, 0.3262], ["O", "8j", 0.1267, 0.1971, 0.098], ["O", "8j", 0.1868, 0.1989, 0.6973]], "relaxed_in": "r²SCAN", "starting_structure": "a guess, made by putting other elements into another crystal's structure, and relaxing or resizing it with learned potentials"}, "ground_state": {"method": "r²SCAN", "program": "dft", "energy_above_hull_meV_per_atom": 0}, "notes_on_the_results": {"notes": ["By their coarse meshes of k-points, the list's energies can be several meV off.", "The magnetic order is undecided, since the lowest states are too close to rank with confidence. One of them has opposed spins and no net moment, and the values are for another. The pairs that O bridges at over 140° are Pa–O–Pa at 4.03 Å (141°) and 4.27 Å (180°).", "This is the lowest state found from 15 collinear starts. The list's distances and energies, per Pa, are from rougher runs with fewer k-points, on the structure relaxed from parallel spins. With the full k-points, and relaxed only where that promised a gain, the best other state lies 0.1 meV per Pa higher. The list leaves out further states, from +1.5 up.", "The ground state's Fermi level lies less than 0.1 eV above a gap of about 3.5 eV, with 1 electron between them for every 28 atoms, and about 0.1 eV below a gap of about 0.6 eV, with 2 holes between them for every 28 atoms. A functional without exact exchange, or a high symmetry, can spread out a carrier that the real crystal traps. It is a half-metal, with its gap in the minority spin."]}}